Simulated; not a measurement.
{"material": "amorphous Ge₂₈Ga₇Te₆₅", "family": "chalcogenide glasses", "design": {"Ge": 28, "As": 0, "Sb": 0, "Si": 0, "Ga": 7, "chalcogens": {"Te": 100}}, "nominal_atomic_percent": {"Ge": 28, "Ga": 7, "Te": 65.0}, "method": "One small cell of this glass, which a learned potential quenched from the melt. r²SCAN-D3 in the DFT code relaxed the atoms without spin, in a cell whose volume the potential had set, and HSE06 was run on the result. A gap lies between a cell's highest filled and lowest empty levels at Γ. The gap without tail states leaves about four orbitals per hundred atoms out of each band. The formation energy is from the elements' crystals, with no correction. The quench is many orders of magnitude faster than any real melt's, and the glass has no hydrogen or pores, so a deposited film may be denser or lighter. This composition may crystallise or unmix when it is really melted. In tests r²SCAN-D3 lowered the potential's resting cells by 20 to 75 meV/atom, so the potential's structures are approximate.", "check_against_measurements": "None of these values has been checked against measurements.", "atoms_in_the_cell": {"Ga": 6, "Ge": 23, "Te": 54}, "shows_crystalline_order": false, "formation_energy_ev_per_atom": -0.004, "r2scan_gap_ev": 0.333, "r2scan_gap_without_tail_states_ev": 0.942, "hse06_gap_ev": 0.512, "hse06_gap_without_tail_states_ev": 1.268, "relaxation": {"converged": true, "steps": 12, "energy_change_ev": -2.567, "largest_force_left_ev_per_angstrom": 0.042}, "structure_from_the_learned_potential": {"cubic_cell_side_angstrom": 14.094, "positions_angstrom": {"Ga": [[4.315, 1.502, 11.203], [0.358, 10.059, 0.306], [7.171, 0.78, 8.529], [10.631, 10.59, 1.596], [1.779, 10.643, 7.095], [1.452, 12.017, 3.384]], "Ge": [[8.256, 0.676, 4.366], [9.699, 10.215, 9.637], [13.49, 9.246, 10.103], [2.557, 4.599, 3.784], [3.266, 7.682, 9.697], [7.078, 9.435, 2.655], [10.774, 8.008, 6.576], [1.08, 11.015, 10.886], [12.182, 2.894, 9.757], [7.009, 7.77, 8.071], [11.989, 5.151, 14.068], [9.438, 9.923, 13.603], [4.26, 7.926, 5.283], [2.234, 4.607, 13.989], [0.763, 1.179, 4.102], [6.834, 1.143, 13.065], [0.56, 3.221, 12.763], [11.896, 13.514, 4.52], [9.842, 7.856, 10.379], [5.494, 2.45, 6.021], [9.1, 4.701, 8.396], [1.087, 1.386, 11.266], [12.358, 2.967, 7.238]], "Te": [[13.686, 11.991, 12.825], [12.891, 0.486, 10.484], [13.878, 5.016, 6.656], [11.503, 6.571, 8.82], [5.361, 13.99, 0.739], [3.023, 13.947, 4.21], [8.415, 6.643, 6.146], [3.02, 3.315, 6.018], [1.031, 8.302, 8.15], [5.634, 3.425, 12.35], [10.069, 3.323, 6.087], [2.742, 0.261, 12.961], [2.575, 10.539, 1.605], [4.625, 6.548, 7.574], [9.048, 1.977, 0.176], [4.18, 10.446, 6.011], [6.801, 2.997, 3.878], [10.89, 13.166, 1.399], [7.574, 6.593, 10.383], [12.299, 6.496, 4.895], [10.371, 5.486, 2.105], [8.356, 4.636, 0.406], [14.053, 10.945, 5.234], [6.052, 7.186, 3.486], [5.756, 13.968, 6.501], [0.838, 7.951, 12.837], [7.665, 10.362, 7.977], [6.977, 9.254, 0.037], [6.515, 3.339, 8.315], [13.583, 4.804, 10.977], [6.155, 13.737, 10.689], [0.207, 3.589, 3.167], [12.758, 9.242, 2.104], [5.815, 11.554, 3.51], [10.879, 7.916, 12.737], [13.539, 0.693, 6.435], [3.68, 5.884, 12.241], [9.395, 11.747, 11.73], [2.652, 2.236, 9.379], [7.829, 13.19, 2.071], [9.737, 0.197, 8.348], [13.897, 13.69, 2.132], [12.655, 2.493, 0.151], [10.688, 1.728, 3.574], [1.785, 12.533, 8.882], [0.352, 6.23, 0.962], [9.746, 3.093, 10.561], [9.424, 9.771, 3.743], [3.956, 3.837, 1.719], [4.816, 9.846, 9.982], [3.357, 10.462, 12.173], [9.673, 12.685, 6.084], [2.042, 7.153, 4.195], [11.962, 10.778, 8.459]]}}, "structure_relaxed_by_dft": {"cubic_cell_side_angstrom": 14.094, "positions_angstrom": {"Ga": [[4.194, 1.471, 11.287], [0.664, 10.08, 0.417], [7.052, 0.91, 8.692], [10.827, 10.705, 1.536], [1.873, 10.722, 7.044], [1.609, 11.922, 3.336]], "Ge": [[7.96, 0.745, 4.51], [9.808, 10.217, 9.622], [13.637, 8.956, 10.0], [2.458, 4.466, 3.801], [3.184, 7.249, 9.425], [7.136, 9.724, 2.689], [10.635, 8.058, 6.534], [1.064, 10.894, 10.664], [12.234, 2.907, 9.724], [7.02, 7.734, 7.886], [11.741, 5.18, 0.057], [9.498, 10.181, 13.588], [4.267, 7.847, 5.033], [2.022, 4.518, 0.126], [0.485, 1.057, 4.051], [6.796, 1.355, 13.064], [0.418, 3.284, 12.721], [11.704, 13.206, 4.924], [9.884, 7.897, 10.427], [5.416, 2.57, 6.101], [8.871, 4.762, 8.422], [1.075, 1.388, 11.37], [12.447, 2.956, 7.172]], "Te": [[13.757, 11.772, 12.758], [12.942, 0.47, 10.394], [13.837, 5.149, 6.783], [11.427, 6.626, 8.764], [5.407, 0.149, 0.843], [2.873, 0.065, 3.924], [8.434, 6.343, 6.102], [2.92, 3.389, 6.132], [1.148, 8.317, 7.9], [5.547, 3.503, 12.331], [10.165, 3.293, 5.958], [2.687, 14.046, 12.813], [2.906, 10.555, 1.584], [4.74, 6.406, 7.228], [9.319, 1.839, 13.696], [4.383, 10.244, 6.038], [6.666, 3.173, 3.937], [11.304, 13.325, 1.438], [7.653, 6.487, 10.215], [12.427, 6.671, 4.981], [10.24, 5.193, 2.324], [8.507, 4.46, 0.334], [0.082, 10.907, 5.16], [6.18, 7.388, 3.323], [5.475, 0.04, 6.788], [1.138, 7.866, 12.933], [8.025, 10.278, 7.662], [7.0, 9.665, 0.087], [6.321, 3.455, 8.472], [13.569, 4.881, 10.871], [6.231, 13.867, 10.932], [0.061, 3.523, 3.256], [12.859, 9.164, 1.902], [5.899, 11.753, 3.841], [10.818, 8.042, 12.804], [13.524, 0.54, 6.542], [3.47, 6.358, 13.079], [9.408, 11.867, 11.597], [2.583, 2.438, 9.536], [7.692, 13.341, 2.115], [9.638, 0.529, 8.499], [14.066, 13.648, 1.859], [12.522, 2.576, 0.116], [10.594, 1.477, 3.801], [2.078, 12.534, 8.901], [0.138, 6.091, 1.115], [9.7, 3.032, 10.434], [9.524, 9.95, 3.672], [3.862, 3.606, 1.788], [4.744, 9.422, 9.827], [3.224, 10.029, 12.016], [9.42, 12.741, 6.384], [2.037, 7.071, 3.965], [12.124, 10.702, 8.535]]}}, "run_times": ["a learned potential's quench at 0.5 K/ps in LAMMPS, 4 melts to a run, 4 runs (400 atoms): 5,594 to 6,719 s each on 4 vCPUs (AMD EPYC).", "a learned potential's quench of 6 small cells in LAMMPS (80 atoms): 360 s on 4 vCPUs (AMD EPYC).", "r²SCAN-D3 relaxation, 6 runs (79 to 83 atoms): 107 to 423 s each on 16 vCPUs (AMD EPYC, Intel Xeon).", "r²SCAN-D3 single point, 6 runs (79 to 83 atoms): 11 to 29 s each on 16 vCPUs (AMD EPYC, Intel Xeon).", "HSE06 single point, 6 runs (79 to 83 atoms): 29 to 108 s each on 16 vCPUs (AMD EPYC, Intel Xeon)."]}